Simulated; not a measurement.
{"formula": "Y8ZnIn3", "space_group": "P6_3mc", "property": "Bader charges", "method": {"name": "r²SCAN, with Bader's analysis of the density", "program": "our DFT code", "known_error": "In our tests on over 100 crystals, our DFT code's and VASP's mean charges of an element differed by 0.01 e in the median, and by about 0.3 e at most, in perchlorates, where our DFT code's match a calculation with all the electrons."}, "notes": ["Sites are numbered by element in the order of the structure's list, and are given only where an element's atoms differ by 0.05 e or more.", "A Bader charge is not an oxidation state: in a salt it's usually smaller, and in an alloy it also counts how the atoms share the space.", "Our own script averages the atoms' charges, and gives any maximum of the density on a bond between two like atoms of a non-metal or metalloid to those atoms.", "Electrons between the atoms, as in an electride, count as an atom's unless the density has a maximum there.", "The remaining notes are on the crystal's structure and ground state.", "r²SCAN can give a metal moments that are too large, or that the real one lacks, and can choose the wrong order."], "values": {"mean_charges_e": {"Y": 1.22, "Zn": -2.46, "In": -2.45}, "charges_of_unlike_sites_e": {"Y1": 1.17, "Y2": 1.32, "Y3": 1.27, "Y4": 1.16}, "mean_basin_volumes_Å3": {"Y": 20.7, "Zn": 37.1, "In": 44.2}}, "structure": {"cell": {"a": 10.651, "c": 6.829}, "sites": [["Y", "2a", 0, 0, 0], ["Y", "2b", "1/3", "2/3", 0.1295], ["Y", "6c", 0.171, 0.829, 0.7656], ["Y", "6c", 0.4766, 0.5234, 0.485], ["Zn", "2b", "1/3", "2/3", 0.7034], ["In", "6c", 0.1661, 0.8339, 0.2471]], "relaxed_in": "r²SCAN", "starting_structure": "a guess, made by putting other elements into another crystal's structure, and relaxing or resizing it with learned potentials"}, "ground_state": {"method": "r²SCAN", "program": "our DFT code", "energy_above_hull_meV_per_atom": 0, "magnetic_order": "ferromagnetic"}, "run_times": {"this_property": ["Our DFT code, r²SCAN single point with Bader charges, 2 runs (24 atoms, 288 k-points, spin-polarised): 3.5 to 14 min each on 16 vCPUs (AMD EPYC)."]}}